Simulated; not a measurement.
{"formula": "HfPt5Ge", "space_group": "P4/mmm", "property": "plasma frequency and Fermi velocity", "method": {"name": "r²SCAN", "program": "The DFT code and BoltzTraP2 26.3.1", "known_error": "In our tests on 28 metals, its plasma frequencies missed the measured ones by 13% in the median and were mostly too high, most of all in the magnets Fe and FeSn, at 1.7 and 2.6 times the measured."}, "notes": ["BoltzTraP2 interpolated the bands from 405 irreducible k-points. The sums over the Fermi surface are at 300 K, without spin–orbit coupling. The plasma frequency is Drude's, unscreened. All electrons are taken to have one mean free path λ, which isn't calculated. Correlations that make electrons heavier are left out."], "values": {"plasma_frequency_eV": 2.93, "rms_fermi_velocity_1e5_m_per_s": 6.91, "resistivity_times_mean_free_path_1e-16_ohm_m2": 45.9, "lowest_plasma_frequency_eV": 2.84, "highest_plasma_frequency_eV": 3.09, "resistivity_times_mean_free_path_along_best_axis_1e-16_ohm_m2": 37.8, "resistivity_times_mean_free_path_along_worst_axis_1e-16_ohm_m2": 51.5}, "structure": {"cell": {"a": 4.029, "c": 7.017}, "sites": [["Hf", "1a", 0, 0, 0], ["Pt", "1c", 0.5, 0.5, 0], ["Pt", "4i", 0, 0.5, 0.2807], ["Ge", "1d", 0.5, 0.5, 0.5]], "relaxed_in": "r²SCAN", "starting_structure": "a guess, made by putting other elements into another crystal's structure, and relaxing or resizing it with learned potentials"}, "ground_state": {"method": "r²SCAN", "program": "dft", "energy_above_hull_meV_per_atom": 0, "magnetic_order": "none"}, "notes_on_the_results": {"notes": ["The plasma frequency is 2.84 eV in the ab plane and 3.09 along c, with a root mean square of 2.93. On their own k-mesh, these sums have 0.11 states per eV and atom at the Fermi level.", "The resistivity times λ is 51.5 × 10⁻¹⁶ Ω m² in the ab plane and 37.8 along c, with a harmonic mean of 45.9."]}, "run_times": {"this_property": ["r²SCAN single point with band energies, 2 runs (7 atoms, 384 k-points): 13 s (bands at 75 k-points) and 19 s (bands at 175 k-points) on 4 vCPUs (AMD EPYC).", "r²SCAN single point with band energies, 3 runs (7 atoms, 384 k-points): from 10 s (bands at 405 k-points) to 13 s (bands at 320 k-points) on 16 vCPUs (AMD EPYC), summing to 33 s.", "BoltzTraP2, band interpolation and Boltzmann transport, 3 runs (7 atoms, 3 bands): from 7 s (405 irreducible k-points) to 10 s (175 irreducible k-points) on 4 vCPUs (AMD EPYC), summing to 27 s.", "Together these used 13 vCPU-minutes."]}}